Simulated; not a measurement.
{"material": "amorphous Si₇₅Y₁₉Al₆ oxide", "family": "silicate, aluminate and oxynitride glasses", "design": {"Al": 6, "Mg": 0, "Sr": 0, "La": 0, "Y": 19, "Sc": 0, "Ta": 0, "Ti": 0, "nitrogen": 0}, "nominal_atomic_percent": {"Si": 26.09, "Y": 6.61, "Al": 2.09, "O": 65.22}, "method": "One small cell of this glass, which a learned potential quenched from the melt. r²SCAN in the DFT code relaxed the atoms without spin, in a cell whose volume the potential had set, and HSE06 was run on the result. A gap lies between a cell's highest filled and lowest empty levels at Γ, so tail and defect states count. The formation energy is from the elements' crystals and O₂ and N₂ molecules, with no correction. The quench is many orders of magnitude faster than any real melt's, and the glass has no hydrogen or pores, so a deposited film may be denser or lighter. This composition may crystallise or unmix when it is really melted.", "check_against_measurements": "None of these values has been checked against measurements.", "atoms_in_the_cell": {"Al": 1, "O": 51, "Si": 21, "Y": 5}, "shows_crystalline_order": false, "formation_energy_ev_per_atom": -3.084, "r2scan_gap_ev": 4.952, "hse06_gap_ev": 6.044, "relaxation": {"converged": true, "steps": 12, "energy_change_ev": -0.095, "largest_force_left_ev_per_angstrom": 0.017}, "structure_from_the_learned_potential": {"cubic_cell_side_angstrom": 10.454, "positions_angstrom": {"Al": [[8.182, 0.478, 4.188]], "O": [[7.009, 6.666, 7.903], [9.9, 2.144, 1.397], [7.286, 4.602, 3.324], [0.44, 8.151, 3.614], [8.655, 0.161, 0.036], [2.341, 0.904, 3.733], [7.808, 8.304, 9.745], [9.424, 7.685, 1.518], [8.468, 4.552, 5.632], [5.34, 10.294, 2.66], [4.759, 3.397, 9.196], [9.94, 0.877, 4.323], [2.69, 2.495, 7.915], [5.691, 4.591, 7.055], [3.604, 6.759, 10.025], [4.212, 5.931, 4.065], [1.949, 6.533, 8.016], [0.832, 8.531, 6.595], [4.46, 5.337, 1.587], [4.622, 6.964, 6.495], [7.399, 3.623, 8.932], [6.844, 3.077, 1.338], [0.331, 4.017, 4.632], [6.988, 0.185, 5.572], [7.248, 1.899, 3.662], [3.664, 8.634, 4.598], [5.002, 7.963, 1.421], [3.462, 9.988, 0.809], [9.994, 2.028, 9.325], [8.643, 1.565, 7.022], [4.984, 3.402, 3.325], [10.447, 5.976, 6.352], [2.425, 4.307, 2.993], [6.018, 10.035, 0.115], [2.348, 4.49, 9.647], [2.602, 0.032, 8.841], [10.125, 5.136, 1.627], [6.021, 2.014, 7.281], [7.172, 10.303, 8.258], [0.957, 6.681, 10.407], [2.215, 6.59, 5.402], [6.225, 6.216, 10.361], [8.805, 5.986, 9.981], [0.918, 0.214, 0.374], [8.922, 6.593, 3.851], [3.035, 0.333, 6.249], [6.752, 6.386, 5.304], [2.815, 2.052, 0.056], [10.347, 3.514, 7.252], [8.39, 9.301, 3.455], [0.722, 0.975, 7.171]], "Si": [[7.168, 0.883, 7.016], [6.026, 3.416, 8.152], [10.022, 4.455, 6.0], [7.397, 9.849, 9.784], [6.591, 3.145, 2.907], [2.344, 0.95, 7.531], [4.006, 4.694, 3.008], [9.334, 8.066, 3.123], [4.811, 6.578, 0.644], [9.99, 1.045, 0.219], [2.486, 0.446, 10.402], [7.425, 6.787, 9.448], [1.215, 7.004, 6.679], [4.977, 9.593, 1.294], [3.773, 7.121, 5.097], [10.021, 2.005, 7.684], [7.831, 5.533, 4.499], [3.186, 3.139, 9.332], [9.977, 6.424, 0.655], [6.006, 6.139, 6.727], [2.215, 6.107, 9.529]], "Y": [[0.897, 5.837, 3.535], [8.506, 3.712, 0.297], [1.147, 9.912, 4.963], [4.4, 0.294, 4.462], [0.822, 2.311, 3.218]]}}, "structure_relaxed_by_dft": {"cubic_cell_side_angstrom": 10.454, "positions_angstrom": {"Al": [[8.156, 0.473, 4.18]], "O": [[7.064, 6.711, 7.869], [9.858, 2.141, 1.392], [7.293, 4.601, 3.291], [0.41, 8.136, 3.66], [8.668, 0.155, 0.041], [2.306, 0.865, 3.731], [7.741, 8.326, 9.788], [9.45, 7.712, 1.519], [8.459, 4.54, 5.612], [5.312, 10.273, 2.681], [4.767, 3.421, 9.208], [9.927, 0.852, 4.311], [2.688, 2.478, 7.965], [5.697, 4.629, 7.082], [3.577, 6.754, 10.008], [4.296, 5.994, 4.029], [1.928, 6.378, 8.0], [0.882, 8.475, 6.645], [4.475, 5.339, 1.559], [4.665, 6.999, 6.494], [7.415, 3.642, 8.921], [6.812, 3.077, 1.309], [0.309, 3.958, 4.607], [6.991, 0.196, 5.588], [7.25, 1.903, 3.636], [3.643, 8.64, 4.606], [5.039, 7.968, 1.368], [3.452, 9.964, 0.831], [10.013, 2.022, 9.322], [8.652, 1.574, 7.015], [4.989, 3.425, 3.314], [0.035, 5.963, 6.212], [2.459, 4.379, 3.008], [6.014, 10.122, 0.148], [2.333, 4.451, 9.729], [2.566, 0.022, 8.865], [10.101, 5.142, 1.618], [6.036, 2.05, 7.277], [7.16, 10.347, 8.277], [0.941, 6.672, 10.396], [2.276, 6.566, 5.396], [6.19, 6.198, 10.281], [8.785, 6.018, 9.99], [0.924, 0.24, 0.435], [8.911, 6.578, 3.822], [3.031, 0.346, 6.275], [6.754, 6.384, 5.285], [2.866, 2.025, 0.092], [10.346, 3.527, 7.252], [8.363, 9.291, 3.449], [0.721, 0.981, 7.162]], "Si": [[7.171, 0.91, 7.022], [6.031, 3.441, 8.162], [10.018, 4.429, 5.97], [7.381, 9.889, 9.801], [6.587, 3.152, 2.884], [2.338, 0.943, 7.554], [4.041, 4.738, 3.003], [9.319, 8.068, 3.13], [4.809, 6.577, 0.598], [9.994, 1.05, 0.216], [2.488, 0.433, 10.424], [7.415, 6.811, 9.436], [1.258, 6.955, 6.663], [4.98, 9.6, 1.297], [3.817, 7.131, 5.096], [10.022, 2.005, 7.685], [7.831, 5.528, 4.474], [3.198, 3.125, 9.373], [9.961, 6.435, 0.665], [6.041, 6.161, 6.724], [2.197, 6.06, 9.543]], "Y": [[0.892, 5.824, 3.58], [8.485, 3.721, 0.316], [1.129, 9.884, 4.999], [4.349, 0.276, 4.469], [0.798, 2.247, 3.208]]}}, "run_times": ["a learned potential's quench at 7 K/ps in LAMMPS, 4 melts to a run, 4 runs (400 to 402 atoms): 3,892 to 8,270 s each on 4 vCPUs (AMD EPYC).", "a learned potential's quench of 6 small cells in LAMMPS (78 atoms): 464 s on 4 vCPUs (AMD EPYC).", "r²SCAN relaxation, 6 runs (78 to 83 atoms): 27 to 90 s each on 16 vCPUs (AMD EPYC).", "r²SCAN single point, 6 runs (78 to 83 atoms): 6 to 12 s each on 16 vCPUs (AMD EPYC).", "HSE06 single point, 6 runs (78 to 83 atoms): 15 to 22 s each on 16 vCPUs (AMD EPYC, Intel Xeon)."]}